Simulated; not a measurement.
{"title": "Diffusion of Br through TiSi, as an interstitial", "series": ["Br in silicides, between the sites", "Light impurities in TiSi, between the sites"], "method": "Plane-wave PAW DFT in VASP 6.6.1, in a neutral periodic cell of the ideal crystal, of fixed size, with no spin–orbit coupling. The supercells have no spin, though PBEsol tested the guest's main structures for a moment. The learned potentials PET-MAD-S 1.6 and PET-OMat-S 1.0 proposed structures and shaped the optimiser's steps, and give none of the values. r²SCAN relaxed them with quicker settings: a coarse 2×2×2 k-mesh, a smearing of 0.2 eV, a cutoff of 400 eV, and softer PAW datasets, some with fewer semicore shells. Those also gave the guest's force constants, by central differences with the host held still. Its final energies are single points at 500 eV, with the recommended or harder datasets, on a 5×5×5 mesh in the coarse mesh's density (Harris's energy), extrapolated from a smearing of 0.1 eV to none. For those each structure was given any symmetry that it had within 0.1 Å, and stretched to those datasets' lattice, which was relaxed at 800 eV. r²SCAN+rVV10, PBEsol and RPBE gave single points at those structures on the coarse mesh, stretched to each one's own lattice (for r²SCAN+rVV10 only to first order, by the pressure), and take r²SCAN's correction for the mesh and its force constants. Each relaxed its own gases and elements.", "search": "Between them the potentials found 22 forms and tried 130 paths. r²SCAN's runs on those that could matter numbered 58 for single points, 6 for relaxations and 4 for searches for saddles. Each new saddle that converged was followed down to its ends. Twenty random cases were searched again, harder and from another seed but with the same potentials. They gave no path that was over 0.02 eV (1%) lower. The guest may push out a host atom that stays near, but the crystal has no other defect. In a real film, grain boundaries are often much faster than the lattice.", "definitions": "A migration barrier is the highest saddle of the lowest path found on which the guest can travel without end in those directions, over its lowest form. Directions are on the conventional cell's three axes. The diffusivity is a lone interstitial's, from harmonic transition-state theory for each hop found, summed over the crystal's network of them. It counts only the guest's own vibrations, and leaves out the host's, tunnelling, recrossing, expansion, melting and changes of phase. The theory fails where a barrier is under a few kT, and an error of 0.1 eV is 0.75 decades at 400 °C. The activation energy and D₀ are those of the tangent to ln D against 1/kT. The permeability is the interstitials' steady flux times a film's thickness, with 1 bar of each named gas on one side and no guest on the other. It assumes a dilute solution, surfaces in equilibrium with the gases, and that no compound of the guest forms, so under a reactive gas it's only a coefficient, to be scaled down to the guest's real activity. A relaxation volume is the defect's swelling of the crystal at a fixed shape: the rise in the cell's pressure times its volume, over the bulk modulus for an even scaling of the perfect crystal. A free crystal's can differ much where the crystal is anisotropic or its atoms shift under pressure, and a small one even in sign. The strain energy is roughly what the even swelling would release, and hasn't been taken off.", "known_errors": "We found no sound measurement for this sort of guest and host, so these values are unchecked. In tests, a still finer mesh moved barriers by up to 0.04 eV (3%) in eight cases, harder datasets at 600 eV by up to 0.01 eV (1%) in six, and a self-consistent density by as much in five. The fine mesh's own correction can be 0.2 eV (about 10%), so the path that the coarse one chose may not be quite the lowest. The cell's size wasn't tested. Relaxation volumes come from the coarse mesh, and were up to 12% off for five interstitials, and probably about 20% for copper's vacancy, though one doubtful test gave 50%. A hop that seemed to lie well under the highest had only one single point, which can miss its top.", "doubts": ["Some of these results are doubtful; see the notes after them."], "host": {"name": "TiSi", "structure": "FeB type", "space_group": "Pnma (62)", "r²SCAN lattice constants, Å": [6.513, 3.634, 4.994], "r²SCAN bulk modulus, under a uniform stretch with no relaxation, GPa": 155, "supercell": "96 sites, about 12 Å or more from their images", "formation energy, eV per atom": {"r²SCAN": -0.8, "r²SCAN+rVV10": -0.82, "PBEsol": -0.85, "RPBE": -0.74}, "r²SCAN mean Bader charges, e": {"Ti": 1.23, "Si": -1.23}}, "traps": "In r²SCAN, the Si vacancy binds this guest by 6.44 eV. In r²SCAN, the Ti vacancy binds this guest by 4.67 eV. That vacancy isn't a plain one: with the guest a host atom leaves its site. With vacancies in equilibrium, r²SCAN has at most about 10^-27 of the guests as interstitials at 400 °C. So a measured diffusivity would be that much lower, unless the guest moves faster with vacancies, which wasn't calculated. Such traps lower the effective diffusivity, but not the steady permeation by interstitials.", "values": {"migration barrier along [0 1 0], eV": {"static": {"r²SCAN": 1.5, "r²SCAN+rVV10": 1.51, "PBEsol": 1.43, "RPBE": 1.38}, "with zero-point energies": {"r²SCAN": 1.5, "r²SCAN+rVV10": 1.51, "PBEsol": 1.42, "RPBE": 1.38}}, "migration barrier in all three dimensions, eV": {"static": {"r²SCAN": 1.78, "r²SCAN+rVV10": 1.8, "PBEsol": 1.77, "RPBE": 1.63}, "with zero-point energies": {"r²SCAN": 1.77, "r²SCAN+rVV10": 1.79, "PBEsol": 1.76, "RPBE": 1.62}}, "agreement": "r²SCAN, r²SCAN+rVV10, PBEsol and RPBE put the lowest static barrier from 1.38 to 1.51 eV, a spread of 9% of r²SCAN's value.", "diffusivity in the fastest direction": {"direction, in r²SCAN at 400 °C": "along [0 1 0]", "log₁₀ D, with D in m²/s": {"100 °C": {"r²SCAN": -27.1, "r²SCAN+rVV10": -27.3, "PBEsol": -26.2, "RPBE": -25.6}, "400 °C": {"r²SCAN": -18.2, "r²SCAN+rVV10": -18.3, "PBEsol": -17.7, "RPBE": -17.4}, "800 °C": {"r²SCAN": -14.1, "r²SCAN+rVV10": -14.1, "PBEsol": -13.8, "RPBE": -13.6}}, "activation energy at 400 °C, eV": {"r²SCAN": 1.48, "r²SCAN+rVV10": 1.49, "PBEsol": 1.41, "RPBE": 1.37}, "log₁₀ D₀ at 400 °C, with D₀ in m²/s": {"r²SCAN": -7.1, "r²SCAN+rVV10": -7.1, "PBEsol": -7.1, "RPBE": -7.1}}, "diffusivity in the slowest direction": {"direction, in r²SCAN at 400 °C": "along [0 0 1]", "log₁₀ D, with D in m²/s": {"100 °C": {"r²SCAN": -30.8, "r²SCAN+rVV10": -31.1, "PBEsol": -30.4, "RPBE": -28.5}, "400 °C": {"r²SCAN": -20.2, "r²SCAN+rVV10": -20.4, "PBEsol": -19.9, "RPBE": -18.9}, "800 °C": {"r²SCAN": -15.3, "r²SCAN+rVV10": -15.5, "PBEsol": -15.1, "RPBE": -14.5}}, "activation energy at 400 °C, eV": {"r²SCAN": 1.75, "r²SCAN+rVV10": 1.77, "PBEsol": 1.73, "RPBE": 1.58}, "log₁₀ D₀ at 400 °C, with D₀ in m²/s": {"r²SCAN": -7.1, "r²SCAN+rVV10": -7.1, "PBEsol": -7.0, "RPBE": -7.1}}, "log₁₀ of the permeability in the fastest direction, in atoms m⁻¹ s⁻¹": {"under Br₂": {"100 °C": {"r²SCAN": -92.1, "r²SCAN+rVV10": -90.1, "PBEsol": -83.4, "RPBE": -89.5}, "400 °C": {"r²SCAN": -43.5, "r²SCAN+rVV10": -42.4, "PBEsol": -38.7, "RPBE": -42.1}, "800 °C": {"r²SCAN": -20.9, "r²SCAN+rVV10": -20.2, "PBEsol": -17.9, "RPBE": -20.0}}, "under HBr and H₂": {"100 °C": {"r²SCAN": -99.7, "r²SCAN+rVV10": -97.7, "PBEsol": -91.0, "RPBE": -96.4}, "400 °C": {"r²SCAN": -47.9, "r²SCAN+rVV10": -46.8, "PBEsol": -43.1, "RPBE": -46.1}, "800 °C": {"r²SCAN": -23.8, "r²SCAN+rVV10": -23.1, "PBEsol": -20.8, "RPBE": -22.7}}}}, "the lowest form, in r²SCAN": {"form": "The guest is on a site of Si, 0.55 Å from its centre. An atom of Si (3.6 Å from the guest) lies off the sites, or shares one.", "guest's nearest atoms' distances, Å": {"Ti": [2.32, 2.55, 2.55, 2.57, 2.57], "Si": [2.86, 2.86]}, "guest's Bader charge, e": -0.92, "guest's Bader volume, Å³": 19.7, "quanta of the guest's vibrations, meV": [23, 25, 31], "relaxation volume, Å³": 27.4, "strain energy of the fixed cell, eV": 0.26, "atoms around the guest (x y z from it, Å)": "Ti 0.87 0.00 2.16; Ti -1.67 1.83 0.60; Ti -1.67 -1.83 0.60; Ti 1.69 1.83 -0.63; Ti 1.69 -1.83 -0.63; Si -0.82 1.84 -2.02; Si -0.82 -1.84 -2.02; Si 3.16 0.00 0.58; Ti 0.97 0.00 -3.15; Ti -2.93 0.00 -1.75"}, "the highest saddle for travel along [0 1 0], in r²SCAN": {"on a hop in which": "the guest moves 2.55 Å", "form": "The guest lies 1.49 Å from the nearest site, which is one of Ti. Site with no atom of its own within 0.7 Å: Ti (1.5 Å from the guest). An atom of Ti (2.2 Å from the guest) lies off the sites, or shares one.", "guest's nearest atoms' distances, Å": {"Si": [2.19, 2.64], "Ti": [2.25, 2.3, 2.61, 2.82]}, "guest's Bader charge, e": -1.04, "guest's Bader volume, Å³": 18.4, "quanta of the guest's vibrations across the path, meV": [30, 42], "relaxation volume, Å³": 30.8, "strain energy of the fixed cell, eV": 0.32, "atoms around the guest (x y z from it, Å)": "Si -0.03 -0.92 1.98; Ti -1.32 -0.83 -1.62; Ti 1.78 1.41 0.34; Ti -1.86 1.08 1.49; Si 0.61 1.15 -2.29; Ti 1.40 -2.43 0.33; Si 0.63 1.15 2.93; Si -2.80 1.17 -1.14; Ti -0.88 2.94 -1.03; Si 0.00 2.94 1.41; Si 0.60 -2.49 -2.19; Si -3.29 -0.74 0.30; Si 3.31 -0.67 0.37; Ti 2.46 -0.67 -2.25"}, "the highest saddle for travel in all three dimensions, in r²SCAN": {"on a hop in which": "an atom of Si moves 2.28 Å, an atom of Si moves 2.17 Å and the guest moves 1.06 Å", "form": "The guest is on a site of Si, 0.53 Å from its centre. Site with no atom of its own within 0.7 Å: Si (3.9 Å from the guest). An atom of Si (2.8 Å from the guest) lies off the sites, or shares one. An atom of Si (4.8 Å from the guest) lies off the sites, or shares one.", "guest's nearest atoms' distances, Å": {"Ti": [2.44, 2.44, 2.48, 2.6, 3.15, 3.15], "Si": [2.75, 2.75, 2.84, 3.01]}, "guest's Bader charge, e": -0.89, "guest's Bader volume, Å³": 19.2, "quanta of the guest's vibrations, meV": [21, 23, 26], "relaxation volume, Å³": 32.6, "strain energy of the fixed cell, eV": 0.36, "atoms around the guest (x y z from it, Å)": "Ti -1.43 -1.97 -0.15; Ti -1.43 1.97 -0.15; Ti -0.37 0.00 2.45; Ti -0.29 0.00 -2.58; Si 1.21 -1.94 -1.52; Si 1.21 1.94 -1.52; Si 2.59 0.00 1.17; Si -2.83 0.00 1.02; Ti 1.91 -2.22 1.16; Ti 1.91 2.22 1.16; Ti 2.93 0.00 -1.35"}, "path": {"about": "These hops can be repeated without end, with any steps between forms that differ by under 0.35 Å, which are taken to have no barrier and aren't listed. Energies here are r²SCAN's with the quicker settings, which can be 0.1 eV or more off, over form A, which is the lowest. A form with no energy wasn't fully relaxed in DFT, and its shape may be a learned potential's. A is in none of these hops, so the barrier includes their forms' height over it, and reaching them from A may cost more.", "forms": {"A": {"energy, eV": 0.0, "form": "The guest is on a site of Si, 0.55 Å from its centre. An atom of Si (3.6 Å from the guest) lies off the sites, or shares one.", "guest's nearest atoms' distances, Å": {"Ti": [2.32, 2.55, 2.55, 2.57, 2.57], "Si": [2.86, 2.86]}}, "B": {"energy, eV": 0.27, "form": "The guest lies 1.01 Å from the nearest site, which is one of Si. Site with no atom of its own within 0.7 Å: Si (1.0 Å from the guest). An atom of Si (2.4 Å from the guest) lies off the sites, or shares one.", "guest's nearest atoms' distances, Å": {"Ti": [2.33, 2.33, 2.47, 2.56], "Si": [2.38, 2.66, 2.87, 2.87]}}, "C": {"energy, eV": 0.27, "form": "The guest lies 2.0 Å from the nearest site, which is one of Ti.", "guest's nearest atoms' distances, Å": {"Ti": [2.33, 2.34, 2.35, 2.35], "Si": [2.57, 2.57, 2.57, 2.62]}}}, "hops": [{"from": "B", "to": "C", "top, eV": null, "note": "No saddle was shown to join these forms. The path is a learned potential's or a straight one, which DFT checked only by single points."}, {"from": "C", "to": "C", "in which": "the guest moves 2.55 Å", "top, eV": 1.51}, {"from": "C", "to": "B", "top, eV": null, "note": "No saddle was shown to join these forms. The path is a learned potential's or a straight one, which DFT checked only by single points."}]}, "notes_on_the_results": {"doubts": ["In the lowest interstitial at least one of the host's atoms has left its own site, which may take a high barrier. The values assume that such an atom stays near, though it may go off altogether and leave the guest with a vacancy. By the quicker settings, the guest in the undisturbed crystal lies about 0.3 eV higher, and would have a higher solution energy, a stronger binding to vacancies and perhaps a lower barrier, by up to that much.", "The fixed cell holds 0.26 eV of strain with the lowest interstitial, and in a larger one its energy would probably be lower by half of that or more.", "The fixed cell holds 0.32 eV of strain with the highest saddle, and in a larger one its energy would probably be lower by half of that or more.", "The fixed cell holds 0.36 eV of strain with the highest saddle of a further direction, and in a larger one its energy would probably be lower by half of that or more.", "At a limiting saddle it's mostly the host's atoms that move, so its prefactor assumes a quantum of 20 meV for them."]}, "run_times": ["a perfect crystal, relaxed in r²SCAN in VASP, 4 runs (2 to 8 atoms): 74 to 1,187 s each on 32 vCPUs (AMD EPYC, Intel Xeon).", "a perfect crystal, relaxed in PBEsol in VASP, 3 runs (2 to 8 atoms): 35 to 664 s each on 32 vCPUs (AMD EPYC).", "a perfect crystal, relaxed in RPBE in VASP, 3 runs (2 to 8 atoms): 33 to 858 s each on 32 vCPUs (AMD EPYC, Intel Xeon).", "a perfect crystal, relaxed in r²SCAN+rVV10 in VASP, 3 runs (2 to 8 atoms): 77 to 810 s each on 32 vCPUs (AMD EPYC, Intel Xeon).", "a reference gas, relaxed in r²SCAN in VASP, with its vibrations, 3 runs (2 atoms): 171 to 225 s each on 16 vCPUs (AMD EPYC).", "a reference gas, relaxed in PBEsol in VASP, with its vibrations, 3 runs (2 atoms): 78 to 195 s each on 16 vCPUs (AMD EPYC).", "a reference gas, relaxed in RPBE in VASP, with its vibrations, 3 runs (2 atoms): 80 to 177 s each on 16 vCPUs (AMD EPYC).", "a reference gas, relaxed in r²SCAN+rVV10 in VASP, with its vibrations, 3 runs (2 atoms): 389 to 766 s each on 16 vCPUs (AMD EPYC).", "single points in r²SCAN and r²SCAN+rVV10 in VASP, with Bader charges by critic2, and r²SCAN's levels on the fine mesh, 7 runs (96 to 97 atoms): 2,287 to 9,089 s each on 32 vCPUs (AMD EPYC, Intel Xeon).", "a PBEsol single point in VASP, on the coarse mesh, 7 runs (96 to 97 atoms): 488 to 854 s each on 16 vCPUs (AMD EPYC, Intel Xeon).", "a RPBE single point in VASP, on the coarse mesh, 7 runs (96 to 97 atoms): 429 to 691 s each on 16 vCPUs (AMD EPYC, Intel Xeon).", "a search for forms and paths with the learned potential PET-MAD-S 1.6, which only proposes structures (97 atoms): 801 s on 8 vCPUs (AMD EPYC).", "a search for forms and paths with the learned potential PET-OMat-S 1.0, which only proposes structures (97 atoms): 937 s on 8 vCPUs (AMD EPYC).", "the choice of the next runs, with any further paths from the learned potential PET-MAD-S 1.6, 8 runs: 2 to 4 s each on 4 vCPUs (AMD EPYC, Intel Xeon).", "a r²SCAN single point in VASP, to screen a proposed structure, 58 runs (97 atoms): 398 to 1,101 s each on 16 vCPUs (AMD EPYC, Intel Xeon).", "a r²SCAN relaxation in VASP, with the guest's force constants, 6 runs (97 atoms): 1,343 to 2,570 s each on 32 vCPUs (AMD EPYC).", "a r²SCAN search for a saddle in VASP, with the guest's force constants and a descent to its ends, 4 runs (97 atoms): 5,572 to 7,318 s each on 32 vCPUs (AMD EPYC).", "PBEsol single points in VASP, with and without spin, 2 runs (97 atoms): 1,114 to 1,255 s each on 16 vCPUs (AMD EPYC)."]}